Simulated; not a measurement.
{"series": "W clusters on bare TiC(100)", "what_changes": "the number of atoms", "about": "These values are gathered from the members' own records, and the series may have further members that aren't given here. A pair of members is compared in the methods that have both. The methods disagree on it if two put it in opposite orders, each by more than any stated margin, and it's otherwise too close to tell if one is within that margin. Signs are counted likewise. A percentage is null where the mean size is within the margin. Agreement between methods doesn't show that they're right.", "quantities": [{"quantity": "binding of the last atom, against a lone adatom, in eV", "methods_and_checks": ["Slab DFT in our DFT code, on the lowest flat and heaped clusters that a search with learned potentials and DFT found. Each semilocal method relaxed those, and any hybrid's or VASP's values are single points. A positive binding is a gain. One that breaks or much stretches a bond of the slab counts as reacted, and is used only where no other was found, or where most clusters react. A cluster is heaped if an atom sits on top of others, or stands over 1.2 Å above one and clearly further from the slab, so an upright one counts. Any other is called flat, and can be tilted, puckered or even three-dimensional. Either may be a saddle. This method missed our own marks against measurements. In r²SCAN+rVV10, dimers' binding on metals had a median error of 47% (0.09 eV; always guessing the measured median gives 34%), too strong in 6 of 14, with the right sign in 10 of 11 changes over 0.1 eV. Lone atoms' binding, nearly all on metals, had a median error of 26% (0.53 eV; always guessing the measured median gives 15%), too strong in 21 of 26, with the right sign in 48 of 62 changes over 0.1 eV. Whether the flat cluster of six is the lower gave the observed wetting in 50 of 59 pairs, and wrongly said 'wets' in 9 and 'does not wet' in 0, while guessing that metals alone are wetted gets 50. No nitride, silica or passivated face was among these. The search can miss a form's lowest cluster, and the slab, its mesh or a sheet's cell can be too small. A search of twice the effort from another seed, on 25 random pairs whose surface mostly stays intact, ended over 0.1 eV lower for 8 of 129 structures and as much higher for 1 (by at most 1.2 eV, or 11% of that one's binding against free atoms). It found 6 forms that the first hadn't, and missed 3. With a denser mesh (and a metal one layer thicker) or a wider sheet, the binding per atom of 12 clusters of four against free atoms moved by at most 0.09 eV (2%). Heaped less flat moved by at most 0.11 eV (10% of its mean size), but for one case whose new search missed the lowest heap, by 2.0 eV."], "members": [{"member": "2 atoms", "r²SCAN+rVV10": 0.26, "RPBE": 0.44, "PBEsol": 0.44}, {"member": "3 atoms", "note": "A reacted structure lies 0.4 eV lower in r²SCAN+rVV10. Its own record lists doubts.", "r²SCAN+rVV10": 1.61, "RPBE": 1.52, "PBEsol": 1.71}, {"member": "4 atoms", "note": "Its own record lists doubts.", "r²SCAN+rVV10": 2.97, "RPBE": 2.67, "PBEsol": 2.87}, {"member": "5 atoms", "note": "Its own record lists doubts.", "r²SCAN+rVV10": 1.13, "RPBE": 1.35, "PBEsol": 1.29}, {"member": "6 atoms", "note": "Its own record lists doubts.", "r²SCAN+rVV10": 1.79, "RPBE": 1.46, "PBEsol": 1.82}], "agreement": {"margin": 0.05, "all methods": {"on_each_member's_sign": {"agree": 5, "disagree": 0}, "on_each_pair's_order": {"agree": 9, "disagree": 1}}, "RPBE against r²SCAN+rVV10": {"on_each_member's_sign": {"agree": 5, "disagree": 0}, "on_each_pair's_order": {"agree": 9, "disagree": 1}, "mean_difference": -0.064, "mean_absolute_difference_as_percent_of_the_mean_size": 14.4, "mean_absolute_difference_in_changes_between_members_as_percent_of_their_mean_size": 26.0}, "PBEsol against r²SCAN+rVV10": {"on_each_member's_sign": {"agree": 5, "disagree": 0}, "on_each_pair's_order": {"agree": 10, "disagree": 0}, "mean_difference": 0.074, "mean_absolute_difference_as_percent_of_the_mean_size": 7.3, "mean_absolute_difference_in_changes_between_members_as_percent_of_their_mean_size": 11.3}}}, {"quantity": "energy per atom over the bulk metal, in eV", "methods_and_checks": ["Slab DFT in our DFT code, on the lowest flat and heaped clusters that a search with learned potentials and DFT found. Each semilocal method relaxed those, and any hybrid's or VASP's values are single points. A positive binding is a gain. One that breaks or much stretches a bond of the slab counts as reacted, and is used only where no other was found, or where most clusters react. A cluster is heaped if an atom sits on top of others, or stands over 1.2 Å above one and clearly further from the slab, so an upright one counts. Any other is called flat, and can be tilted, puckered or even three-dimensional. Either may be a saddle. This method missed our own marks against measurements. In r²SCAN+rVV10, dimers' binding on metals had a median error of 47% (0.09 eV; always guessing the measured median gives 34%), too strong in 6 of 14, with the right sign in 10 of 11 changes over 0.1 eV. Lone atoms' binding, nearly all on metals, had a median error of 26% (0.53 eV; always guessing the measured median gives 15%), too strong in 21 of 26, with the right sign in 48 of 62 changes over 0.1 eV. Whether the flat cluster of six is the lower gave the observed wetting in 50 of 59 pairs, and wrongly said 'wets' in 9 and 'does not wet' in 0, while guessing that metals alone are wetted gets 50. No nitride, silica or passivated face was among these. The search can miss a form's lowest cluster, and the slab, its mesh or a sheet's cell can be too small. A search of twice the effort from another seed, on 25 random pairs whose surface mostly stays intact, ended over 0.1 eV lower for 8 of 129 structures and as much higher for 1 (by at most 1.2 eV, or 11% of that one's binding against free atoms). It found 6 forms that the first hadn't, and missed 3. With a denser mesh (and a metal one layer thicker) or a wider sheet, the binding per atom of 12 clusters of four against free atoms moved by at most 0.09 eV (2%). Heaped less flat moved by at most 0.11 eV (10% of its mean size), but for one case whose new search missed the lowest heap, by 2.0 eV."], "members": [{"member": "2 atoms", "r²SCAN+rVV10": 3.2, "RPBE": 2.85, "PBEsol": 3.02}, {"member": "3 atoms", "note": "A reacted structure lies 0.4 eV lower in r²SCAN+rVV10. Its own record lists doubts.", "r²SCAN+rVV10": 2.7, "RPBE": 2.41, "PBEsol": 2.52}, {"member": "4 atoms", "note": "Its own record lists doubts.", "r²SCAN+rVV10": 2.12, "RPBE": 1.91, "PBEsol": 1.98}, {"member": "5 atoms", "note": "Its own record lists doubts.", "r²SCAN+rVV10": 2.13, "RPBE": 1.87, "PBEsol": 1.97}, {"member": "6 atoms", "note": "Its own record lists doubts.", "r²SCAN+rVV10": 2.03, "RPBE": 1.83, "PBEsol": 1.88}], "agreement": {"margin": 0.04, "all methods": {"on_each_member's_sign": {"agree": 5, "disagree": 0}, "on_each_pair's_order": {"agree": 8, "disagree": 0, "too_close_to_tell": 2}}, "RPBE against r²SCAN+rVV10": {"on_each_member's_sign": {"agree": 5, "disagree": 0}, "on_each_pair's_order": {"agree": 8, "disagree": 0, "too_close_to_tell": 2}, "mean_difference": -0.262, "mean_absolute_difference_as_percent_of_the_mean_size": 10.8, "mean_absolute_difference_in_changes_between_members_as_percent_of_their_mean_size": 13.0}, "PBEsol against r²SCAN+rVV10": {"on_each_member's_sign": {"agree": 5, "disagree": 0}, "on_each_pair's_order": {"agree": 9, "disagree": 0, "too_close_to_tell": 1}, "mean_difference": -0.162, "mean_absolute_difference_as_percent_of_the_mean_size": 6.7, "mean_absolute_difference_in_changes_between_members_as_percent_of_their_mean_size": 3.8}}}, {"quantity": "heaped less flat, for the whole cluster (positive if flat is lower), in eV", "methods_and_checks": ["Slab DFT in our DFT code, on the lowest flat and heaped clusters that a search with learned potentials and DFT found. Each semilocal method relaxed those, and any hybrid's or VASP's values are single points. A positive binding is a gain. One that breaks or much stretches a bond of the slab counts as reacted, and is used only where no other was found, or where most clusters react. A cluster is heaped if an atom sits on top of others, or stands over 1.2 Å above one and clearly further from the slab, so an upright one counts. Any other is called flat, and can be tilted, puckered or even three-dimensional. Either may be a saddle. This method missed our own marks against measurements. In r²SCAN+rVV10, dimers' binding on metals had a median error of 47% (0.09 eV; always guessing the measured median gives 34%), too strong in 6 of 14, with the right sign in 10 of 11 changes over 0.1 eV. Lone atoms' binding, nearly all on metals, had a median error of 26% (0.53 eV; always guessing the measured median gives 15%), too strong in 21 of 26, with the right sign in 48 of 62 changes over 0.1 eV. Whether the flat cluster of six is the lower gave the observed wetting in 50 of 59 pairs, and wrongly said 'wets' in 9 and 'does not wet' in 0, while guessing that metals alone are wetted gets 50. No nitride, silica or passivated face was among these. The search can miss a form's lowest cluster, and the slab, its mesh or a sheet's cell can be too small. A search of twice the effort from another seed, on 25 random pairs whose surface mostly stays intact, ended over 0.1 eV lower for 8 of 129 structures and as much higher for 1 (by at most 1.2 eV, or 11% of that one's binding against free atoms). It found 6 forms that the first hadn't, and missed 3. With a denser mesh (and a metal one layer thicker) or a wider sheet, the binding per atom of 12 clusters of four against free atoms moved by at most 0.09 eV (2%). Heaped less flat moved by at most 0.11 eV (10% of its mean size), but for one case whose new search missed the lowest heap, by 2.0 eV."], "members": [{"member": "4 atoms", "note": "Its own record lists doubts.", "r²SCAN+rVV10": 3.18, "RPBE": 2.66, "PBEsol": 3.14}, {"member": "5 atoms", "note": "Its own record lists doubts.", "r²SCAN+rVV10": -0.68, "RPBE": -0.83, "PBEsol": -0.74}, {"member": "6 atoms", "note": "Its own record lists doubts.", "r²SCAN+rVV10": 1.2, "RPBE": 0.91, "PBEsol": 1.17}], "agreement": {"margin": 0.05, "all methods": {"on_each_member's_sign": {"agree": 3, "disagree": 0}, "on_each_pair's_order": {"agree": 3, "disagree": 0}}, "RPBE against r²SCAN+rVV10": {"on_each_member's_sign": {"agree": 3, "disagree": 0}, "on_each_pair's_order": {"agree": 3, "disagree": 0}, "mean_difference": -0.32, "mean_absolute_difference_as_percent_of_the_mean_size": 19.0, "mean_absolute_difference_in_changes_between_members_as_percent_of_their_mean_size": 9.6}, "PBEsol against r²SCAN+rVV10": {"on_each_member's_sign": {"agree": 3, "disagree": 0}, "on_each_pair's_order": {"agree": 3, "disagree": 0}, "mean_difference": -0.0433, "mean_absolute_difference_as_percent_of_the_mean_size": 2.6, "mean_absolute_difference_in_changes_between_members_as_percent_of_their_mean_size": 0.8}}}]}